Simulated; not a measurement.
{"material": "P4/nmm CuMnAs(001) on P4/nmm Bi₂OS₂(001)", "family": "metals on semiconductors and insulators", "design": {"substrate": "Bi2OS2", "film": "CuMnAs", "fit": 1}, "method": "One abrupt interface between two stoichiometric slabs in vacuum, at 0 K, with the film strained to the substrate. Indices are on the axes of each space group's standard setting. Each crystal was relaxed beforehand in r²SCAN+rVV10 in VASP. The learned potential PET-MAD ranked its faces and endings, and with D3 chose the arrangement, and but for magnetic metals and some other magnets set the film's thinning and inner displacements and each slab's far face, which DFT holds as they are. r²SCAN+rVV10 in our DFT code (PAW, 480 eV, dipole correction) relaxed up to 6 Å on each side of the interface, and the same atoms of each slab alone, for up to three pairs of endings. The values are those of the pair with the highest work of separation less the cost of its two cuts, which is the potential's less what the bare slabs gain in DFT. Band edges are those of the unstrained bulk crystals in HSE06, plus any spin–orbit shift, lined up by the atoms' potentials in each slab's middle, and followed to the interface along any field there. The spin–orbit shifts of Bi₂OS₂ are HSE06's own, on that build. They're how far the whole zone's edges move, against the mean potential, when the coupling is turned on.", "check_against_measurements": {"summary": "The barriers were compared with published measurements on 249 pairs, whatever face was measured and with a pair's two barriers related by its measured gap, and were 0.45 eV off for electrons and 0.53 for holes (root mean square), with the largest misses on wide gaps. Their differences between two substrates under one metal beat predicting none, though for electrons only narrowly without the gaps of over 5 eV, but those between two metals on one substrate didn't: they were 0.44 eV off against 0.38, though 70% of those measured at 0.2 eV or more had the right sign. The works were compared with those of 62 pairs, mostly from liquid drops on ceramics or glass and then raised by 28% (the median by which the solid metals' calculated surface energies exceed their liquids' measured surface tensions), and were 0.76 J/m² too high on average, most of all on nitrides, SiC and diamond, and their differences were worse than predicting none (1.04 against 0.54 J/m²). The dipole is unchecked. Where two metals' barriers were calculated to differ by 0.65 eV or more, the measured difference was typically a third of that, so a ranking of metals is the calculation's, and may not hold in real contacts. The 25 electron barriers that were calculated at 0.6 eV or less, with 1.5 eV or more for holes, were 0.5 eV too low on average. About a fifth of the library was added after this comparison: most of its magnets, ordered alloys and semimetals, every crystal of over 24 atoms, and those with Pr, Nd or a noble gas. Eleven electron barriers with those metals, seven of them Cr's, were then 0.77 eV off, or 0.43 without Cr on BN, which was 2.2 eV too low. Three more were stopped unfinished.", "properties": {"electron barrier": {"bar": "missed, with an error in a change of substrate of 0.63 eV, against a bar of 0.40 and 1.31 for predicting no change", "least_change_taken_as_resolved": "0.65 eV"}, "hole barrier": {"bar": "missed, with an error in a change of substrate of 0.80 eV, against a bar of 0.40 and 1.71 for predicting no change", "least_change_taken_as_resolved": "0.8 eV"}}, "failed": {"a barrier's change between two metals on one substrate": "an error of 0.44 eV, against a bar of 0.40 and 0.38 for predicting no change", "work of separation": "an error in a change of 1.04 J/m², against a bar of 0.45 and 0.54 for predicting no change"}}, "known_limit": "Against measurements of liquid metals on crystals with a gap, this method's works of separation did worse than predicting no change. They are those of ideal, clean faces, and can be many times the measured ones, above all on diamond, SiC and nitrides.", "warnings": ["r²SCAN often makes a magnetic metal's moments too large, as it may CuMnAs's.", "Nothing tests how far the two crystals would react in time, or whether this interface could be grown. Other faces, endings or oxygen contents can give very different values."], "caution": "Some of these results are doubtful; see the notes after them.", "substrate": {"formula": "Bi2OS2", "space_group": "P4/nmm", "lattice_lengths_A": [3.951, 3.951, 13.92], "face": "(001)", "cells_in_the_ending": 1, "outer_planes_before_relaxing": "S, Bi at 0.4 Å, S at 2.9 Å", "on_the_relaxed_bare_face": "each element's outermost atom lies at a depth of 0.0 Å for S, 0.4 Å for Bi and 5.4 Å for O", "hse06_gap_eV": 0.66, "r2scan_rvv10_gap_without_spin_orbit_coupling_eV": 1.16, "spin_orbit_coupling_included": true, "bare_ionisation_energy_eV": 5.45, "bare_electron_affinity_eV": 4.79}, "film": {"formula": "CuMnAs", "space_group": "P4/nmm", "lattice_lengths_A": [3.777, 3.777, 6.269], "face": "(001)", "cells_in_the_ending": 1, "outer_planes_before_relaxing": "Cu₂, As at 1.7 Å, Mn at 2.1 Å", "on_the_relaxed_bare_face": "each element's outermost atom lies at a depth of 0.0 Å for Cu, 1.3 Å for As and 1.8 Å for Mn", "space_group_note": "The group is that without the spins. The cell was relaxed in a magnetic order of lower symmetry.", "note": "The lattice lengths are the unstrained crystal's, and the bare levels the strained film's.", "bare_work_function_eV": 4.2}, "fit": "1 cell of CuMnAs(001) on 1 of Bi₂OS₂(001), with [010] along [100], in 15.6 Å² and 32 atoms; the film is strained by +4.6% and +4.6% in the plane and −5.1% along its normal", "values": {"electron_barrier_eV": null, "hole_barrier_eV": null, "work_of_separation_J_per_m2": 1.42, "shortest_distance_across_A": 2.25, "interface_dipole_eV": null}, "standard_errors": {"electron_barrier_eV": null, "hole_barrier_eV": null, "interface_dipole_eV": null}, "definitions": {"electron_barrier_eV": "The substrate's conduction edge less the Fermi level.", "hole_barrier_eV": "The Fermi level less the substrate's valence edge.", "work_of_separation_J_per_m2": "The energy to part the interface into two relaxed slabs, with the film still strained.", "shortest_distance_across_A": "The shortest distance between an atom of the substrate and one of the film.", "interface_dipole_eV": "How far joining raises the film's levels against the substrate's, from where a common vacuum level puts them.", "standard_errors": "Rough allowances for tied endings, a field in a slab, charge in r²SCAN's bands or a semimetal's gap on the k-mesh. They aren't statistical, and leave out the method's own error."}, "search": ["the learned potential PET-MAD, with D3's dispersion, relaxed 32 placings of 2 pairs of endings, and has a work of separation of 1.61 J/m² for this one", "Bi₂OS₂ ends, before relaxing and in one cell of its face, in S, Bi at 0.4 Å, S at 2.9 Å", "CuMnAs ends, before relaxing and in one cell of its face, in Cu₂, As at 1.7 Å, Mn at 2.1 Å", "the potential has no spin, and was given Ti in place of Mn", "in the search, magnetic CuMnAs kept its bulk's structure throughout"], "other_endings": null, "bonding": "shortest distance across 2.25 Å (Cu–S, the film's atom first); contacts within 1.17 times their covalent radii and 0.7 Å of both atoms' shortest: Cu–S 12.8 per nm² at 2.25–2.32 Å", "magnetism": ["bulk CuMnAs is antiferromagnetic, with 4.0 µB on Mn, which came lowest from 8 collinear starts in VASP's r²SCAN before it was relaxed, by 18 meV for each magnetic atom; longer and non-collinear orders weren't tried, and the real crystal's may differ", "in our DFT code's spheres, which differ from VASP's, its magnetic atoms nearest the interface have 4.0 µB on Mn, against 3.9 µB on Mn at the bare face; inside the slab they have 4.0 µB on Mn", "CuMnAs's cells are counted as magnetic ones, and its slab's moments needn't cancel", "with spins started as in the bulk, the joined cell has −0.1 µB, and its parts 0.2"], "moments_of_the_structures_atoms_bohr_magnetons": [0.0, -0.0, 0.0, 0.0, -0.0, -0.0, 0.0, 0.0, -0.0, 0.0, 0.0, 0.0, 0.0, 0.0, 0.0, 0.0, 0.0, 0.01, 0.04, -0.0, -0.08, 3.94, -3.87, -0.0, 0.01, 0.01, 0.03, 4.03, -4.02, -0.04, -0.04, -0.03], "structure": {"cell_A": [[3.951, 0.0, 0.0], [0.0, 3.951, 0.0], [0.0, 0.0, 50.4]], "symbols": "S Bi S Bi O O Bi S Bi S S Bi S Bi O O Bi S Bi S As Mn Mn As Cu Cu As Mn Mn As Cu Cu", "substrate_atoms": 20, "positions_from_the_learned_potential_A": [[0.0, 1.98, 6.56], [1.97, 0.0, 6.91], [1.98, 0.0, 9.39], [0.0, 1.98, 10.73], [0.0, 0.0, 11.98], [1.98, 1.98, 11.98], [1.98, 0.0, 13.24], [0.0, 1.98, 14.59], [0.0, 1.98, 17.09], [1.98, 0.0, 17.45], [0.0, 1.98, 20.43], [1.98, 0.0, 20.79], [1.98, 0.0, 23.3], [0.0, 1.98, 24.65], [0.0, 0.0, 25.9], [1.98, 1.98, 25.9], [1.98, 0.0, 27.16], [3.93, 1.99, 28.69], [2.0, 1.98, 30.71], [3.92, 3.94, 31.69], [0.96, 0.98, 43.84], [2.93, 2.96, 43.39], [0.96, 0.98, 41.48], [2.93, 2.96, 41.03], [2.93, 0.98, 39.46], [0.96, 2.96, 39.46], [0.96, 0.98, 37.89], [2.93, 2.96, 37.43], [0.96, 0.98, 35.53], [2.93, 2.96, 35.08], [2.93, 0.98, 33.51], [0.96, 2.96, 33.51]], "relaxed_positions_A": [[0.0, 1.98, 6.56], [1.97, 0.0, 6.91], [1.98, 0.0, 9.39], [0.0, 1.98, 10.73], [0.0, 0.0, 11.98], [1.98, 1.98, 11.98], [1.98, 0.0, 13.24], [0.0, 1.98, 14.59], [0.0, 1.98, 17.09], [1.98, 0.0, 17.45], [0.0, 1.98, 20.43], [1.98, 0.0, 20.79], [1.98, 0.0, 23.3], [0.0, 1.98, 24.65], [0.0, 0.0, 25.9], [1.98, 1.98, 25.9], [1.98, 0.0, 27.16], [3.99, 2.04, 28.65], [1.94, 1.8, 30.68], [3.92, 4.05, 31.75], [0.93, 0.94, 43.85], [2.9, 2.92, 43.4], [0.93, 0.94, 41.49], [2.9, 2.92, 41.04], [2.9, 0.94, 39.47], [0.93, 2.92, 39.47], [0.92, 0.94, 37.92], [2.89, 2.9, 37.51], [0.99, 1.0, 35.46], [2.93, 2.92, 35.01], [2.94, 0.99, 33.57], [1.0, 2.99, 33.53]], "largest_force_eV_per_A": 0.076}, "notes_on_the_results": {"warnings": ["The Fermi level has reached r²SCAN's own conduction band, whose carriers hold it back, so the barriers are less sure. The edges are read just behind the relaxed atoms.", "The joined cell has rearranged, moving an atom of S in Bi₂OS₂ by 2.0 Å, and another search could end elsewhere.", "The comparison with measurements had no search of the whole zone, and took every spin–orbit shift from r²SCAN, so it doesn't test how the edges of Bi₂OS₂ are found here."], "why_null": "Values of electron_barrier_eV, hole_barrier_eV, interface_dipole_eV and other_endings that aren't known to be sound are left out."}, "run_times": ["structure search with the learned potential PET-MAD and D3 (32 atoms): 74 s on 16 vCPUs (AMD EPYC).", "r²SCAN+rVV10 potentials and edges of a bulk crystal in our DFT code (10 atoms): 5 s on 16 vCPUs (AMD EPYC).", "HSE06 band edges of a bulk crystal in our DFT code (10 atoms): 9 s on 16 vCPUs (AMD EPYC).", "r²SCAN+rVV10 relaxation of a slab in our DFT code, 5 runs (12 to 32 atoms): 22 to 323 s each on 16 vCPUs (AMD EPYC, Intel Xeon).", "r²SCAN+rVV10 single point of a slab in our DFT code, 5 runs (12 to 32 atoms): 18 to 152 s each on 16 vCPUs (AMD EPYC, Intel Xeon).", "HSE06 band edges of Bi₂OS₂, at listed points and over the zone, in our DFT code (10 atoms): 23 s on 16 vCPUs (Intel Xeon).", "HSE06 band edges of Bi₂OS₂ over the zone, without and with spin–orbit coupling, each started from r²SCAN, in our DFT code (10 atoms): 63 s on 16 vCPUs (Intel Xeon)."]}